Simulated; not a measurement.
{"material": "amorphous Ge₃₈Sb₂₁Se₄₁", "family": "chalcogenide glasses", "design": {"Ge": 38, "As": 0, "Sb": 21, "Si": 0, "Ga": 0, "chalcogens": {"Se": 100}}, "nominal_atomic_percent": {"Ge": 38, "Sb": 21, "Se": 41.0}, "method": "One small cell of this glass, which a learned potential quenched from the melt. r²SCAN-D3 in the DFT code relaxed the atoms without spin, in a cell whose volume the potential had set, and HSE06 was run on the result. A gap lies between a cell's highest filled and lowest empty levels at Γ. The gap without tail states leaves about four orbitals per hundred atoms out of each band. The formation energy is from the elements' crystals, with no correction. The quench is many orders of magnitude faster than any real melt's, and the glass has no hydrogen or pores, so a deposited film may be denser or lighter. This composition may crystallise or unmix when it is really melted. In tests r²SCAN-D3 lowered the potential's resting cells by 20 to 75 meV/atom, so the potential's structures are approximate.", "check_against_measurements": "None of these values has been checked against measurements.", "atoms_in_the_cell": {"Ge": 30, "Sb": 16, "Se": 32}, "shows_crystalline_order": false, "formation_energy_ev_per_atom": -0.064, "r2scan_gap_ev": 0.534, "r2scan_gap_without_tail_states_ev": 1.199, "hse06_gap_ev": 0.764, "hse06_gap_without_tail_states_ev": 1.49, "relaxation": {"converged": true, "steps": 22, "energy_change_ev": -2.853, "largest_force_left_ev_per_angstrom": 0.046}, "structure_from_the_learned_potential": {"cubic_cell_side_angstrom": 13.03, "positions_angstrom": {"Ge": [[0.904, 2.452, 9.497], [1.895, 7.077, 3.097], [7.444, 4.048, 0.868], [10.083, 9.825, 12.445], [12.289, 0.296, 7.182], [11.923, 9.024, 0.868], [10.282, 11.497, 4.195], [7.302, 1.411, 2.768], [1.684, 6.577, 9.67], [8.651, 2.362, 7.751], [1.07, 9.139, 4.192], [10.82, 9.897, 10.102], [3.386, 5.816, 4.695], [6.023, 5.622, 4.446], [4.182, 8.935, 11.872], [0.612, 9.756, 7.886], [9.675, 12.139, 0.216], [8.601, 8.103, 2.474], [9.507, 5.92, 6.512], [3.737, 3.746, 7.858], [2.178, 4.91, 11.535], [1.595, 11.331, 9.627], [8.106, 10.535, 3.248], [1.732, 11.189, 2.933], [5.633, 7.686, 7.648], [7.038, 11.404, 9.992], [2.919, 7.734, 0.828], [4.437, 2.67, 5.62], [11.311, 12.352, 2.058], [6.639, 9.337, 11.334]], "Sb": [[10.3, 0.587, 9.085], [12.163, 7.773, 9.077], [12.536, 1.594, 2.716], [6.462, 12.541, 6.496], [5.88, 5.902, 10.816], [12.41, 5.726, 3.219], [9.918, 4.504, 4.257], [11.405, 8.411, 3.437], [9.397, 1.353, 11.8], [9.141, 11.101, 8.391], [0.623, 3.484, 0.25], [12.593, 4.19, 7.89], [6.649, 0.723, 11.227], [11.502, 5.394, 0.479], [11.54, 2.329, 5.396], [4.233, 11.27, 1.846]], "Se": [[1.483, 0.466, 8.157], [9.499, 0.612, 5.069], [3.267, 8.42, 9.636], [0.201, 11.134, 1.006], [4.797, 8.763, 2.12], [12.807, 1.808, 11.526], [9.407, 4.631, 8.531], [8.276, 8.325, 12.974], [5.239, 11.189, 8.414], [12.386, 11.644, 10.626], [3.204, 3.012, 10.266], [7.494, 12.012, 1.304], [6.906, 6.065, 2.163], [4.212, 0.326, 5.466], [1.98, 5.418, 7.344], [5.688, 2.514, 1.212], [12.107, 11.056, 6.437], [10.936, 7.792, 6.748], [7.479, 7.148, 5.779], [7.375, 7.777, 9.588], [2.241, 9.044, 6.289], [6.733, 3.352, 5.029], [1.414, 0.31, 3.912], [0.034, 7.343, 12.608], [6.503, 1.981, 8.928], [5.675, 5.198, 8.24], [7.964, 4.557, 11.635], [3.784, 5.506, 0.242], [2.937, 3.577, 3.991], [6.279, 10.56, 4.765], [3.648, 11.231, 12.32], [9.321, 2.754, 1.679]]}}, "structure_relaxed_by_dft": {"cubic_cell_side_angstrom": 13.03, "positions_angstrom": {"Ge": [[1.246, 2.12, 10.056], [2.008, 7.113, 2.965], [6.951, 3.916, 0.701], [10.069, 9.889, 12.386], [12.742, 0.603, 7.23], [11.853, 9.027, 0.908], [10.259, 11.169, 4.236], [6.888, 1.275, 2.685], [1.264, 6.08, 9.567], [8.921, 2.517, 7.471], [1.045, 9.073, 4.207], [10.788, 9.986, 10.026], [3.476, 5.948, 4.725], [6.011, 5.67, 4.219], [4.215, 9.204, 11.943], [0.626, 9.836, 7.974], [9.587, 12.181, 0.215], [8.585, 7.819, 2.883], [9.488, 5.864, 6.222], [4.245, 3.228, 8.177], [2.272, 4.865, 11.61], [1.679, 11.112, 9.904], [8.091, 10.368, 3.222], [1.614, 11.161, 2.966], [5.125, 8.767, 7.99], [7.185, 11.586, 10.09], [3.115, 7.839, 0.751], [4.643, 2.726, 5.626], [11.143, 12.261, 2.154], [6.694, 9.486, 11.402]], "Sb": [[10.44, 0.746, 8.969], [11.95, 7.866, 8.901], [12.407, 1.525, 2.667], [6.631, 12.479, 6.413], [5.667, 6.049, 10.475], [12.607, 5.763, 3.178], [9.584, 4.475, 3.907], [11.46, 8.379, 3.594], [9.55, 1.361, 11.68], [9.177, 11.306, 8.313], [1.014, 3.518, 0.521], [12.905, 3.878, 8.581], [6.753, 1.02, 11.063], [11.799, 5.4, 0.459], [10.893, 2.234, 5.118], [4.2, 11.288, 1.993]], "Se": [[1.818, 0.295, 8.572], [9.153, 0.37, 4.614], [3.413, 8.386, 9.815], [0.099, 11.185, 1.037], [4.879, 8.782, 2.213], [0.185, 1.507, 12.12], [9.324, 4.817, 8.354], [8.258, 8.409, 12.87], [5.268, 11.325, 8.532], [12.439, 11.531, 10.796], [3.466, 2.882, 10.743], [7.421, 11.908, 1.299], [6.637, 6.067, 1.854], [4.468, 0.401, 5.247], [2.125, 4.813, 7.647], [5.212, 2.419, 1.094], [12.349, 11.296, 6.598], [10.747, 7.919, 6.532], [7.547, 7.269, 5.318], [7.17, 8.056, 9.477], [2.029, 8.706, 6.36], [7.038, 3.583, 4.936], [1.387, 0.374, 3.84], [13.016, 7.503, 12.451], [6.695, 1.855, 8.566], [5.529, 5.291, 7.999], [7.573, 4.452, 11.485], [3.929, 5.613, 0.204], [2.993, 3.641, 4.152], [6.24, 10.487, 4.747], [3.645, 11.48, 12.46], [8.768, 2.599, 1.532]]}}, "run_times": ["a learned potential's quench at 0.5 K/ps in LAMMPS, 4 melts to a run, 4 runs (400 atoms): 5,641 to 7,842 s each on 4 vCPUs (AMD EPYC).", "a learned potential's quench of 6 small cells in LAMMPS (78 atoms): 261 s on 4 vCPUs (AMD EPYC).", "r²SCAN-D3 relaxation, 6 runs (78 to 83 atoms): 113 to 517 s each on 16 vCPUs (Intel Xeon).", "r²SCAN-D3 single point, 6 runs (78 to 83 atoms): 12 to 19 s each on 16 vCPUs (Intel Xeon).", "HSE06 single point, 6 runs (78 to 83 atoms): 37 to 75 s each on 16 vCPUs (Intel Xeon)."]}